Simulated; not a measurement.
{"material": "P4₂/n Zr₃Si(110) on F-43m GaN(110)", "family": "metals on semiconductors and insulators", "design": {"substrate": "GaN F-43m", "film": "Zr3Si", "fit": 1}, "method": "One abrupt interface between two stoichiometric slabs in vacuum, at 0 K, with the film strained to the substrate. Indices are on the axes of each space group's standard setting. Each crystal was relaxed beforehand in r²SCAN+rVV10 in VASP. The learned potential PET-MAD ranked its faces and endings, and with D3 chose the arrangement, and but for magnetic metals and some other magnets set the film's thinning and inner displacements and each slab's far face, which DFT holds as they are. r²SCAN+rVV10 in our DFT code (PAW, 480 eV, dipole correction) relaxed up to 6 Å on each side of the interface, and the same atoms of each slab alone, for up to three pairs of endings. The values are those of the pair with the highest work of separation less the cost of its two cuts, which is the potential's less what the bare slabs gain in DFT. Band edges are those of the unstrained bulk crystals in HSE06, plus any spin–orbit shift from r²SCAN in VASP, lined up by the atoms' potentials in each slab's middle, and followed to the interface along any field there.", "check_against_measurements": {"summary": "The barriers were compared with published measurements on 249 pairs, whatever face was measured and with a pair's two barriers related by its measured gap, and were 0.45 eV off for electrons and 0.53 for holes (root mean square), with the largest misses on wide gaps. Their differences between two substrates under one metal beat predicting none, though for electrons only narrowly without the gaps of over 5 eV, but those between two metals on one substrate didn't: they were 0.44 eV off against 0.38, though 70% of those measured at 0.2 eV or more had the right sign. The works were compared with those of 62 pairs, mostly from liquid drops on ceramics or glass and then raised by 28% (the median by which the solid metals' calculated surface energies exceed their liquids' measured surface tensions), and were 0.76 J/m² too high on average, most of all on nitrides, SiC and diamond, and their differences were worse than predicting none (1.04 against 0.54 J/m²). The dipole is unchecked. Where two metals' barriers were calculated to differ by 0.65 eV or more, the measured difference was typically a third of that, so a ranking of metals is the calculation's, and may not hold in real contacts. The 25 electron barriers that were calculated at 0.6 eV or less, with 1.5 eV or more for holes, were 0.5 eV too low on average. About a fifth of the library was added after this comparison: most of its magnets, ordered alloys and semimetals, every crystal of over 24 atoms, and those with Pr, Nd or a noble gas. Eleven electron barriers with those metals, seven of them Cr's, were then 0.77 eV off, or 0.43 without Cr on BN, which was 2.2 eV too low. Three more were stopped unfinished.", "properties": {"electron barrier": {"bar": "missed, with an error in a change of substrate of 0.63 eV, against a bar of 0.40 and 1.31 for predicting no change", "least_change_taken_as_resolved": "0.65 eV"}, "hole barrier": {"bar": "missed, with an error in a change of substrate of 0.80 eV, against a bar of 0.40 and 1.71 for predicting no change", "least_change_taken_as_resolved": "0.8 eV"}}, "failed": {"a barrier's change between two metals on one substrate": "an error of 0.44 eV, against a bar of 0.40 and 0.38 for predicting no change", "work of separation": "an error in a change of 1.04 J/m², against a bar of 0.45 and 0.54 for predicting no change"}}, "known_limit": "Against measurements of liquid metals on crystals with a gap, this method's works of separation did worse than predicting no change. They are those of ideal, clean faces, and can be many times the measured ones, above all on diamond, SiC and nitrides. Our DFT code often warns that a k-mesh, which is shifted off Γ, lacks the crystal's symmetry. For 107 bulk crystals with that warning, the HSE06 gaps were within 0.1 eV of VASP's. Its effect on the slabs is untested.", "warnings": ["Only those faces of Zr₃Si that have small cells were tried, so it may have one of lower energy.", "Nothing tests how far the two crystals would react in time, or whether this interface could be grown. Other faces, endings or oxygen contents can give very different values."], "substrate": {"formula": "GaN", "space_group": "F-43m", "lattice_lengths_A": [4.497, 4.497, 4.497], "face": "(110)", "cells_in_the_ending": 1, "outer_planes_before_relaxing": "GaN, GaN at 1.6 Å", "on_the_relaxed_bare_face": "each element's outermost atom lies at a depth of 0.0 Å for N and 0.2 Å for Ga", "hse06_gap_eV": 3.0, "r2scan_rvv10_gap_without_spin_orbit_coupling_eV": 2.14, "spin_orbit_coupling_included": true, "bare_ionisation_energy_eV": 6.66, "bare_electron_affinity_eV": 3.66}, "film": {"formula": "Zr3Si", "space_group": "P4_2/n", "lattice_lengths_A": [11.0, 11.0, 5.432], "face": "(110)", "cells_in_the_ending": 1, "outer_planes_before_relaxing": "Zr₄, Zr₄ at 0.5 Å, Zr₂ at 1.8 Å, Si₂ at 2.3 Å", "on_the_relaxed_bare_face": "each element's outermost atom lies at a depth of 0.0 Å for Zr and 2.2 Å for Si", "note": "The lattice lengths are the unstrained crystal's, and the bare levels the strained film's.", "bare_work_function_eV": 3.79}, "fit": "1 cell of Zr₃Si(110) on 6 of GaN(110), with [001] along [1-1-2], in 85.8 Å² and 208 atoms; the film is strained by +1.4% and +0.1% in the plane and −0.5% along its normal", "values": {"electron_barrier_eV": 0.97, "hole_barrier_eV": 2.04, "work_of_separation_J_per_m2": 3.24, "shortest_distance_across_A": 2.04, "interface_dipole_eV": -0.84}, "standard_errors": {}, "definitions": {"electron_barrier_eV": "The substrate's conduction edge less the Fermi level.", "hole_barrier_eV": "The Fermi level less the substrate's valence edge.", "work_of_separation_J_per_m2": "The energy to part the interface into two relaxed slabs, with the film still strained.", "shortest_distance_across_A": "The shortest distance between an atom of the substrate and one of the film.", "interface_dipole_eV": "How far joining raises the film's levels against the substrate's, from where a common vacuum level puts them."}, "search": ["the learned potential PET-MAD, with D3's dispersion, relaxed 48 placings of 3 pairs of endings, and has a work of separation of 3.26 J/m² for this one", "GaN ends, before relaxing and in one cell of its face, in GaN, GaN at 1.6 Å", "Zr₃Si ends, before relaxing and in one cell of its face, in Zr₄, Zr₄ at 0.5 Å, Zr₂ at 1.8 Å, Si₂ at 2.3 Å"], "other_endings": ["in the same DFT with Zr₃Si ending in Zr₄, Zr₂Si₂ at 0.5 Å, Si₂ at 1.1 Å, Zr₂ at 1.6 Å, which ranks 0.21 J/m² behind: electron barrier 0.63 eV, hole barrier 2.38 eV, dipole −0.83 eV and work of separation 3.09 J/m², with a bare work function of 3.46 eV for Zr₃Si and Zr–N nearest across (its joined cell's furthest atom, of Zr, moved 0.86 Å)", "in the same DFT with Zr₃Si ending in Zr₂, Si₂ at 0.5 Å, Zr₂Si₂ at 1.1 Å, Zr₄ at 1.6 Å, which ranks 0.44 J/m² behind: electron barrier 0.63 eV, hole barrier 2.37 eV, dipole −0.67 eV and work of separation 2.81 J/m², with a bare work function of 3.62 eV for Zr₃Si and Zr–N nearest across (its joined cell's furthest atom, of Zr, moved 0.72 Å)"], "bonding": "shortest distance across 2.04 Å (Zr–N, the film's atom first); contacts within 1.17 times their covalent radii and 0.7 Å of both atoms' shortest: Zr–N 8.2 per nm² at 2.04–2.44 Å, Zr–Ga 8.2 per nm² at 2.67–3.27 Å", "structure": {"cell_A": [[3.18, 4.497, 0.0], [-12.718, 8.993, 0.0], [0.0, 0.0, 48.0]], "symbols": "Ga N Ga N Ga N Ga N Ga N Ga N Ga N Ga N Ga N Ga N Ga N Ga N Ga N Ga N Ga N Ga N Ga N Ga N Ga N Ga N Ga N Ga N Ga N Ga N Ga N Ga N Ga N Ga N Ga N Ga N Ga N Ga N Ga N Ga N Ga N Ga N Ga N Ga N Ga N Ga N Ga N Ga N Ga N Ga N Ga N Ga N Ga N Ga N Ga N Ga N Ga N Ga N Ga N Ga N Ga N Ga N Ga N Ga N Ga N Ga N Ga N Ga N Ga N Ga N Ga N Ga N Ga N Ga N Ga N Ga N Ga N Ga N Zr Zr Si Si Zr Zr Si Si Zr Zr Zr Zr Zr Zr Zr Zr Si Si Zr Zr Si Si Zr Zr Zr Zr Zr Zr Zr Zr Zr Zr Zr Zr Si Si Zr Zr Si Si Zr Zr Zr Zr Zr Zr Zr Zr Si Si Zr Zr Si Si Zr Zr Zr Zr Zr Zr Zr Zr Zr Zr", "substrate_atoms": 144, "positions_from_the_learned_potential_A": [[-7.95, 11.46, 7.61], [-9.54, 7.86, 7.38], [-9.54, 9.01, 8.94], [-7.95, 10.11, 8.98], [-7.95, 11.25, 10.59], [-9.54, 12.38, 10.56], [-9.54, 8.99, 12.15], [-7.95, 10.12, 12.15], [-7.95, 11.24, 13.74], [-9.54, 12.37, 13.74], [-6.36, 8.99, 15.33], [-7.95, 10.12, 15.33], [-7.95, 11.24, 16.92], [-9.54, 7.87, 16.92], [-9.54, 8.99, 18.51], [-7.95, 10.12, 18.51], [-7.94, 11.25, 20.11], [-9.53, 12.37, 20.13], [-9.52, 9.04, 21.66], [-7.93, 10.16, 21.76], [-7.92, 11.33, 23.33], [-9.54, 12.43, 23.39], [-9.36, 9.08, 24.77], [-7.86, 10.32, 25.06], [-4.77, 6.96, 7.61], [-3.18, 7.86, 7.38], [-6.36, 4.51, 8.94], [-4.77, 5.61, 8.98], [-4.77, 6.75, 10.59], [-6.36, 7.88, 10.56], [-6.36, 4.5, 12.15], [-4.77, 5.62, 12.15], [-4.77, 6.74, 13.74], [-6.36, 7.87, 13.74], [-3.18, 4.5, 15.33], [-4.77, 5.62, 15.33], [-4.77, 6.74, 16.92], [-3.18, 7.87, 16.92], [-6.36, 4.5, 18.51], [-4.77, 5.62, 18.51], [-4.79, 6.74, 20.1], [-6.36, 7.88, 20.12], [-3.22, 8.98, 21.66], [-4.8, 5.58, 21.69], [-4.82, 6.63, 23.32], [-6.34, 7.85, 23.29], [-3.29, 8.79, 24.83], [-4.82, 5.44, 24.9], [-7.95, 6.96, 7.61], [-6.36, 7.86, 7.38], [-6.36, 9.01, 8.94], [-4.77, 10.11, 8.98], [-7.95, 6.75, 10.59], [-9.54, 7.88, 10.56], [-6.36, 8.99, 12.15], [-7.95, 5.62, 12.15], [-7.95, 6.74, 13.74], [-9.54, 7.87, 13.74], [-3.18, 8.99, 15.33], [-4.77, 10.12, 15.33], [-7.95, 6.74, 16.92], [-6.36, 7.87, 16.92], [-6.36, 8.99, 18.51], [-7.95, 5.62, 18.51], [-7.95, 6.75, 20.09], [-9.53, 7.88, 20.11], [-6.35, 9.01, 21.71], [-7.95, 5.63, 21.69], [-7.93, 6.75, 23.27], [-9.48, 7.91, 23.26], [-6.24, 8.86, 24.95], [-7.92, 5.61, 24.81], [-1.59, 6.96, 7.61], [-3.18, 3.36, 7.38], [-3.18, 4.51, 8.94], [-1.59, 5.61, 8.98], [-1.59, 6.75, 10.59], [-3.18, 7.88, 10.56], [-3.18, 4.5, 12.15], [-1.59, 5.62, 12.15], [-1.59, 6.74, 13.74], [-3.18, 7.87, 13.74], [-0.0, 4.5, 15.33], [-1.59, 5.62, 15.33], [-1.59, 6.74, 16.92], [-3.18, 3.37, 16.92], [-3.18, 4.5, 18.51], [-1.59, 5.62, 18.51], [-1.6, 6.75, 20.05], [-3.2, 7.85, 20.09], [-3.19, 4.49, 21.61], [-1.6, 5.59, 21.59], [-1.64, 6.74, 23.11], [-3.26, 7.79, 23.21], [-3.19, 4.32, 24.71], [-1.69, 5.6, 24.6], [1.59, 2.47, 7.61], [-9.54, 12.35, 7.38], [0.0, 0.02, 8.94], [-11.13, 10.11, 8.98], [1.59, 2.26, 10.59], [0.0, 3.38, 10.56], [0.0, 0.0, 12.15], [-11.13, 10.12, 12.15], [1.59, 2.25, 13.74], [0.0, 3.37, 13.74], [-9.54, 8.99, 15.33], [-11.13, 10.12, 15.33], [1.59, 2.25, 16.92], [-9.54, 12.37, 16.92], [0.0, 0.0, 18.51], [-11.13, 10.12, 18.51], [-11.12, 11.24, 20.09], [0.0, 3.35, 20.09], [-12.7, 9.0, 21.73], [-11.12, 10.14, 21.71], [1.61, 2.28, 23.29], [-0.01, 3.36, 23.25], [-0.04, 0.06, 25.07], [-11.07, 10.12, 24.85], [-1.59, 2.47, 7.61], [0.0, 3.36, 7.38], [0.0, 4.51, 8.94], [1.59, 5.61, 8.98], [-1.59, 2.26, 10.59], [-3.18, 3.38, 10.56], [-0.0, 4.5, 12.15], [-1.59, 1.12, 12.15], [-1.59, 2.25, 13.74], [-3.18, 3.37, 13.74], [3.18, 4.5, 15.33], [1.59, 5.62, 15.33], [-1.59, 2.25, 16.92], [-0.0, 3.37, 16.92], [-0.0, 4.5, 18.51], [-1.59, 1.12, 18.51], [-1.58, 2.24, 20.09], [-3.18, 3.35, 20.07], [-0.0, 4.49, 21.65], [1.59, 5.6, 21.69], [-1.59, 2.22, 23.26], [-3.2, 3.3, 23.14], [-0.08, 4.49, 24.8], [-1.66, 1.21, 24.95], [-0.34, 0.76, 40.62], [-5.01, 7.63, 40.62], [0.16, 5.48, 40.34], [-6.13, 10.08, 40.34], [-1.76, 3.48, 39.79], [-8.06, 8.06, 39.79], [-10.43, 9.55, 39.74], [-3.95, 5.22, 39.74], [-8.28, 11.5, 39.36], [-1.9, 7.04, 39.36], [1.29, 3.07, 39.23], [-6.66, 5.33, 39.23], [0.2, 0.56, 37.65], [-4.65, 7.19, 37.65], [0.31, 5.68, 37.59], [-6.26, 9.88, 37.59], [-0.75, 3.12, 37.22], [-7.38, 7.23, 37.22], [-9.41, 9.13, 37.19], [-3.21, 4.4, 37.19], [-8.14, 11.68, 36.58], [-2.01, 6.85, 36.58], [1.79, 2.95, 36.06], [-6.37, 4.89, 36.06], [-0.96, 4.73, 34.88], [-8.98, 6.89, 34.88], [-1.18, 1.67, 34.8], [-6.16, 8.11, 34.8], [-3.73, 6.41, 34.4], [-11.47, 8.95, 34.4], [-3.95, 3.35, 34.32], [-8.65, 10.17, 34.32], [-6.7, 5.12, 33.12], [1.47, 3.17, 33.12], [-6.3, 9.87, 32.64], [0.3, 5.71, 32.65], [-8.21, 7.93, 32.02], [-1.67, 3.67, 32.02], [-4.15, 4.98, 31.99], [-10.27, 9.81, 31.99], [-2.01, 6.91, 31.6], [-8.19, 11.65, 31.59], [-5.08, 7.55, 31.44], [-0.27, 0.87, 31.59], [-6.18, 5.09, 29.89], [1.68, 2.69, 30.01], [-6.14, 10.11, 29.77], [0.13, 5.51, 29.85], [-7.16, 7.56, 29.4], [-1.0, 2.79, 29.49], [-3.01, 4.74, 29.43], [-9.77, 8.8, 29.45], [-1.84, 7.3, 28.91], [-8.52, 11.22, 28.85], [-4.62, 7.58, 28.07], [-0.01, 0.37, 28.42], [-7.78, 9.04, 27.14], [-2.04, 2.41, 26.75], [-7.7, 6.04, 26.87], [0.45, 3.87, 27.47], [-10.44, 10.74, 26.78], [-4.8, 4.64, 26.91], [-7.36, 11.89, 26.57], [-1.83, 5.84, 26.62]], "relaxed_positions_A": [[-7.95, 11.46, 7.61], [-9.54, 7.86, 7.38], [-9.54, 9.01, 8.94], [-7.95, 10.11, 8.98], [-7.95, 11.25, 10.59], [-9.54, 12.38, 10.56], [-9.54, 8.99, 12.15], [-7.95, 10.12, 12.15], [-7.95, 11.24, 13.74], [-9.54, 12.37, 13.74], [-6.36, 8.99, 15.33], [-7.95, 10.12, 15.33], [-7.95, 11.24, 16.92], [-9.54, 7.87, 16.92], [-9.54, 8.99, 18.51], [-7.95, 10.12, 18.51], [-7.93, 11.25, 20.12], [-9.52, 12.37, 20.13], [-9.51, 9.04, 21.68], [-7.92, 10.16, 21.77], [-7.92, 11.35, 23.35], [-9.53, 12.44, 23.39], [-9.31, 9.07, 24.78], [-7.88, 10.4, 25.11], [-4.77, 6.96, 7.61], [-3.18, 7.86, 7.38], [-6.36, 4.51, 8.94], [-4.77, 5.61, 8.98], [-4.77, 6.75, 10.59], [-6.36, 7.88, 10.56], [-6.36, 4.5, 12.15], [-4.77, 5.62, 12.15], [-4.77, 6.74, 13.74], [-6.36, 7.87, 13.74], [-3.18, 4.5, 15.33], [-4.77, 5.62, 15.33], [-4.77, 6.74, 16.92], [-3.18, 7.87, 16.92], [-6.36, 4.5, 18.51], [-4.77, 5.62, 18.51], [-4.79, 6.74, 20.11], [-6.37, 7.88, 20.12], [-3.23, 8.96, 21.68], [-4.8, 5.57, 21.68], [-4.81, 6.6, 23.33], [-6.34, 7.83, 23.32], [-3.3, 8.69, 24.9], [-4.82, 5.41, 24.9], [-7.95, 6.96, 7.61], [-6.36, 7.86, 7.38], [-6.36, 9.01, 8.94], [-4.77, 10.11, 8.98], [-7.95, 6.75, 10.59], [-9.54, 7.88, 10.56], [-6.36, 8.99, 12.15], [-7.95, 5.62, 12.15], [-7.95, 6.74, 13.74], [-9.54, 7.87, 13.74], [-3.18, 8.99, 15.33], [-4.77, 10.12, 15.33], [-7.95, 6.74, 16.92], [-6.36, 7.87, 16.92], [-6.36, 8.99, 18.51], [-7.95, 5.62, 18.51], [-7.95, 6.75, 20.11], [-9.53, 7.88, 20.11], [-6.35, 8.99, 21.74], [-7.96, 5.62, 21.69], [-7.93, 6.71, 23.31], [-9.46, 7.91, 23.25], [-6.22, 8.78, 25.02], [-7.92, 5.56, 24.84], [-1.59, 6.96, 7.61], [-3.18, 3.36, 7.38], [-3.18, 4.51, 8.94], [-1.59, 5.61, 8.98], [-1.59, 6.75, 10.59], [-3.18, 7.88, 10.56], [-3.18, 4.5, 12.15], [-1.59, 5.62, 12.15], [-1.59, 6.74, 13.74], [-3.18, 7.87, 13.74], [0.0, 4.5, 15.33], [-1.59, 5.62, 15.33], [-1.59, 6.74, 16.92], [-3.18, 3.37, 16.92], [-3.18, 4.5, 18.51], [-1.59, 5.62, 18.51], [-1.6, 6.75, 20.06], [-3.2, 7.85, 20.09], [-3.19, 4.49, 21.61], [-1.6, 5.59, 21.59], [-1.63, 6.73, 23.13], [-3.26, 7.77, 23.22], [-3.18, 4.27, 24.73], [-1.67, 5.59, 24.61], [1.59, 2.47, 7.61], [-9.54, 12.35, 7.38], [0.0, 0.02, 8.94], [-11.13, 10.11, 8.98], [1.59, 2.26, 10.59], [0.0, 3.38, 10.56], [0.0, 0.0, 12.15], [-11.13, 10.12, 12.15], [1.59, 2.25, 13.74], [0.0, 3.37, 13.74], [-9.54, 8.99, 15.33], [-11.13, 10.12, 15.33], [1.59, 2.25, 16.92], [-9.54, 12.37, 16.92], [0.0, 0.0, 18.51], [-11.13, 10.12, 18.51], [-11.11, 11.25, 20.1], [0.01, 3.36, 20.09], [-12.69, 9.01, 21.74], [-11.1, 10.14, 21.7], [1.63, 2.29, 23.3], [0.02, 3.38, 23.25], [-0.04, 0.09, 25.13], [-11.05, 10.12, 24.84], [-1.59, 2.47, 7.61], [0.0, 3.36, 7.38], [0.0, 4.51, 8.94], [1.59, 5.61, 8.98], [-1.59, 2.26, 10.59], [-3.18, 3.38, 10.56], [0.0, 4.5, 12.15], [-1.59, 1.12, 12.15], [-1.59, 2.25, 13.74], [-3.18, 3.37, 13.74], [3.18, 4.5, 15.33], [1.59, 5.62, 15.33], [-1.59, 2.25, 16.92], [0.0, 3.37, 16.92], [0.0, 4.5, 18.51], [-1.59, 1.12, 18.51], [-1.58, 2.25, 20.09], [-3.18, 3.35, 20.06], [0.01, 4.5, 21.66], [1.61, 5.61, 21.67], [-1.56, 2.24, 23.24], [-3.19, 3.29, 23.12], [-0.03, 4.49, 24.84], [-1.62, 1.26, 24.89], [-0.38, 0.78, 40.63], [-5.06, 7.64, 40.63], [0.12, 5.5, 40.35], [-6.17, 10.1, 40.35], [-1.8, 3.5, 39.8], [-8.1, 8.07, 39.8], [-10.47, 9.56, 39.75], [-3.99, 5.24, 39.75], [-8.33, 11.51, 39.38], [-1.94, 7.06, 39.38], [1.24, 3.08, 39.24], [-6.7, 5.34, 39.24], [0.16, 0.58, 37.66], [-4.69, 7.2, 37.66], [0.26, 5.69, 37.6], [-6.3, 9.9, 37.6], [-0.79, 3.13, 37.23], [-7.42, 7.25, 37.23], [-9.45, 9.15, 37.2], [-3.26, 4.42, 37.2], [-8.18, 11.69, 36.6], [-2.05, 6.87, 36.59], [1.75, 2.97, 36.07], [-6.41, 4.91, 36.07], [-1.0, 4.75, 34.89], [-9.02, 6.91, 34.89], [-1.22, 1.69, 34.81], [-6.21, 8.13, 34.82], [-3.77, 6.43, 34.41], [-11.51, 8.97, 34.41], [-3.99, 3.36, 34.33], [-8.69, 10.19, 34.34], [-6.74, 5.14, 33.13], [1.42, 3.19, 33.13], [-6.34, 9.88, 32.66], [0.26, 5.73, 32.66], [-8.25, 7.94, 32.03], [-1.71, 3.68, 32.03], [-4.19, 4.99, 32.0], [-10.31, 9.83, 32.0], [-2.05, 6.93, 31.61], [-8.23, 11.66, 31.6], [-5.13, 7.57, 31.47], [-0.31, 0.88, 31.6], [-6.2, 5.12, 29.89], [1.61, 2.69, 29.99], [-6.15, 10.16, 29.78], [0.05, 5.49, 29.88], [-7.17, 7.6, 29.42], [-1.1, 2.74, 29.53], [-3.04, 4.79, 29.42], [-9.8, 8.82, 29.45], [-1.83, 7.33, 28.89], [-8.55, 11.25, 28.87], [-4.63, 7.61, 28.13], [-0.08, 0.37, 28.39], [-7.8, 9.09, 27.16], [-2.1, 2.31, 26.7], [-7.71, 6.09, 26.9], [0.33, 3.76, 27.52], [-10.45, 10.77, 26.76], [-4.79, 4.72, 26.9], [-7.36, 11.94, 26.59], [-1.82, 5.82, 26.63]], "largest_force_eV_per_A": 0.049}, "run_times": ["structure search with the learned potential PET-MAD and D3 (208 atoms): 543 s on 16 vCPUs (Intel Xeon).", "r²SCAN+rVV10 potentials and edges of a bulk crystal in our DFT code (2 atoms): 6 s on 16 vCPUs (AMD EPYC).", "HSE06 band edges of a bulk crystal in our DFT code (2 atoms): 4 s on 16 vCPUs (AMD EPYC).", "r²SCAN+rVV10 relaxation of a slab in our DFT code, 7 runs (64 to 208 atoms): 91 to 1,114 s each on 16 vCPUs (AMD EPYC, Intel Xeon).", "r²SCAN+rVV10 single point of a slab in our DFT code, 3 runs (208 atoms): 191 to 292 s each on 60 vCPUs (AMD EPYC, Intel Xeon).", "r²SCAN+rVV10 single point of a slab in our DFT code, 4 runs (64 to 144 atoms): 47 to 107 s each on 16 vCPUs (AMD EPYC, Intel Xeon)."]}